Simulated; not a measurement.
{"formula": "Zr2VIr3", "space_group": "P6_3/mmc", "property": "plasma frequency and Fermi velocity", "method": {"name": "r²SCAN", "program": "The DFT code and BoltzTraP2 26.3.1", "known_error": "In our tests on 28 metals, its plasma frequencies missed the measured ones by 13% in the median and were mostly too high, most of all in the magnets Fe and FeSn, at 1.7 and 2.6 times the measured."}, "notes": ["BoltzTraP2 interpolated the bands from 549 irreducible k-points. The sums over the Fermi surface are at 300 K, without spin–orbit coupling. The plasma frequency is Drude's, unscreened. All electrons are taken to have one mean free path λ, which isn't calculated. Correlations that make electrons heavier are left out."], "values": {"plasma_frequency_eV": 3.07, "rms_fermi_velocity_1e5_m_per_s": 2.44, "resistivity_times_mean_free_path_1e-16_ohm_m2": 14.3, "lowest_plasma_frequency_eV": 2.48, "highest_plasma_frequency_eV": 3.99, "resistivity_times_mean_free_path_along_best_axis_1e-16_ohm_m2": 9.21, "resistivity_times_mean_free_path_along_worst_axis_1e-16_ohm_m2": 19.7}, "structure": {"cell": {"a": 5.359, "c": 7.981}, "sites": [["Zr", "4f", "1/3", "2/3", 0.0586], ["V", "2a", 0, 0, 0], ["Ir", "6h", 0.8312, 0.6624, 0.25]], "relaxed_in": "r²SCAN", "starting_structure": "a guess, made by putting other elements into another crystal's structure, and relaxing or resizing it with learned potentials"}, "ground_state": {"method": "r²SCAN", "program": "dft", "energy_above_hull_meV_per_atom": 0, "magnetic_order": "none"}, "notes_on_the_results": {"notes": ["The plasma frequency is 2.48 eV in the ab plane and 3.99 along c, with a root mean square of 3.07. On their own k-mesh, these sums have 1.00 states per eV and atom at the Fermi level.", "The resistivity times λ is 19.7 × 10⁻¹⁶ Ω m² in the ab plane and 9.21 along c, with a harmonic mean of 14.3."]}, "run_times": {"this_property": ["r²SCAN single point with band energies (12 atoms, 320 k-points, bands at 48 k-points): 25 s on 4 vCPUs (Intel Xeon).", "r²SCAN single point with band energies, 6 runs (12 atoms, 320 k-points): from 11 s (bands at 95 k-points) to 26 s (bands at 320 k-points) on 16 vCPUs (AMD EPYC), summing to 1.9 min.", "BoltzTraP2, band interpolation and Boltzmann transport, 4 runs (12 atoms, 8 bands): from 4 s (48 irreducible k-points) to 8 s (549 irreducible k-points) on 4 vCPUs (AMD EPYC), summing to 21 s.", "Together these used 33 vCPU-minutes."]}}